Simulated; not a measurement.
{"series": "Selective deposition: each precursor on a layer of CF₃COOH [trifluoroacetic acid] on bare W(110)", "what_changes": "the precursor", "about": "These values are gathered from the members' own records, and the series may have further members that aren't given here. A pair of members is compared in the methods that have both. The methods disagree on it if two put it in opposite orders, each by more than any stated margin, and it's otherwise too close to tell if one is within that margin. Signs are counted likewise. A percentage is null where the mean size is within the margin. Agreement between methods doesn't show that they're right.", "quantities": [{"quantity": "the whole precursor's adsorption energy on the full layer, in eV", "methods_and_checks": ["Plane-wave PAW DFT on slabs in the DFT code. Learned potentials proposed the structures, r²SCAN+rVV10 converged them, and any other method is a single point on those. Energies have no zero-point terms. Each member has the fastest of its searched reactions, by transition-state theory at 250 °C and 10 Pa, so the sort can change along the series. A product can fall back until its by-product leaves, or until a further step uses it up, which is assumed to take a second. An H atom that splits off an arriving molecule on a metal is assumed not to return. The layer is one packing in a small periodic cell, on an ideal slab, and a missing molecule repeats in every cell. A real layer has a range of gaps, and boundaries and dirt, and can spread aside to make room. A co-reactant can also change it, as by hydrolysing a silane's remaining ligands. So these numbers don't say whether a real film grows. No barrier in a layer has been checked against a measurement. Forty cases on layers were searched again, from another seed and with twice the effort. In r²SCAN+rVV10, 76 bound states moved by 0.06 eV on average (5% of the binding), and three were lower by 0.2 to 0.9 eV. 126 reactions' tops moved by 0.15 eV (13% of their mean distance from the gas's level): 12 were lower by 0.2 to 1.3 eV, and 14 higher by 0.2 to 1.0. So the fastest rate at 250 °C moved over a hundredfold on 17 of 75 faces. Both searches share their potentials and their rules for sites, and can miss the same path. These are calculated steps on ideal slabs, and no forecast of whether or where a film grows, even where the methods agree. A rule that we built on such steps called 22 of 50 published cases of selective deposition rightly (44%), where always saying “no selectivity” gets 25."], "members": [{"member": "Hf(NMe₂)₄ [tetrakis(dimethylamido)hafnium]", "note": "It's held by a transfer of charge, with no bond, and so this depends on its coverage.", "r²SCAN+rVV10": -1.31, "rev-vdW-DF2": -1.1, "optB88-vdW": -1.49}, {"member": "HfCl₄ [hafnium tetrachloride]", "r²SCAN+rVV10": -1.26, "rev-vdW-DF2": -0.92, "optB88-vdW": -1.15}, {"member": "HfCp(NMe₂)₃ [(cyclopentadienyl)tris(dimethylamido)hafnium]", "note": "It's held by a transfer of charge, with no bond, and so this depends on its coverage.", "r²SCAN+rVV10": -1.31, "rev-vdW-DF2": -1.15, "optB88-vdW": -1.53}, {"member": "Mo(CO)₆ [hexacarbonylmolybdenum]", "r²SCAN+rVV10": -0.52, "rev-vdW-DF2": 0.05, "optB88-vdW": -0.08}, {"member": "MoCl₅ [molybdenum pentachloride]", "note": "No sound bound state of the whole precursor was found, but a pose reacted as DFT relaxed it."}], "agreement": {"margin": 0.1, "all methods": {"on_each_member's_sign": {"agree": 3, "disagree": 0, "too_close_to_tell": 1}, "on_each_pair's_order": {"agree": 3, "disagree": 0, "too_close_to_tell": 3}}, "rev-vdW-DF2 against r²SCAN+rVV10": {"on_each_member's_sign": {"agree": 3, "disagree": 0, "too_close_to_tell": 1}, "on_each_pair's_order": {"agree": 3, "disagree": 0, "too_close_to_tell": 3}, "mean_difference": 0.32, "mean_absolute_difference_as_percent_of_the_mean_size": 29.1, "mean_absolute_difference_in_changes_between_members_as_percent_of_their_mean_size": 56.2}, "optB88-vdW against r²SCAN+rVV10": {"on_each_member's_sign": {"agree": 3, "disagree": 0, "too_close_to_tell": 1}, "on_each_pair's_order": {"agree": 3, "disagree": 0, "too_close_to_tell": 3}, "mean_difference": 0.0375, "mean_absolute_difference_as_percent_of_the_mean_size": 21.6, "mean_absolute_difference_in_changes_between_members_as_percent_of_their_mean_size": 93.8}}}, {"quantity": "the energy of the fastest reaction's top on the full layer, from the reactants, in eV", "methods_and_checks": ["Plane-wave PAW DFT on slabs in the DFT code. Learned potentials proposed the structures, r²SCAN+rVV10 converged them, and any other method is a single point on those. Energies have no zero-point terms. Each member has the fastest of its searched reactions, by transition-state theory at 250 °C and 10 Pa, so the sort can change along the series. A product can fall back until its by-product leaves, or until a further step uses it up, which is assumed to take a second. An H atom that splits off an arriving molecule on a metal is assumed not to return. The layer is one packing in a small periodic cell, on an ideal slab, and a missing molecule repeats in every cell. A real layer has a range of gaps, and boundaries and dirt, and can spread aside to make room. A co-reactant can also change it, as by hydrolysing a silane's remaining ligands. So these numbers don't say whether a real film grows. No barrier in a layer has been checked against a measurement. Forty cases on layers were searched again, from another seed and with twice the effort. In r²SCAN+rVV10, 76 bound states moved by 0.06 eV on average (5% of the binding), and three were lower by 0.2 to 0.9 eV. 126 reactions' tops moved by 0.15 eV (13% of their mean distance from the gas's level): 12 were lower by 0.2 to 1.3 eV, and 14 higher by 0.2 to 1.0. So the fastest rate at 250 °C moved over a hundredfold on 17 of 75 faces. Both searches share their potentials and their rules for sites, and can miss the same path. These are calculated steps on ideal slabs, and no forecast of whether or where a film grows, even where the methods agree. A rule that we built on such steps called 22 of 50 published cases of selective deposition rightly (44%), where always saying “no selectivity” gets 25."], "members": [{"member": "Hf(NMe₂)₄ [tetrakis(dimethylamido)hafnium]", "note": "Hf(NMe₂)₄ → C₈H₂₃HfN₄* + H*, by C–H scission. Its top is a constrained structure, and no saddle. Its product has a HfC₈H₂₃N₄ with no bond to the face or the layer. Whether that would stay wasn't calculated.", "r²SCAN+rVV10": -1.58, "rev-vdW-DF2": -1.33, "optB88-vdW": -1.74}, {"member": "HfCl₄ [hafnium tetrachloride]", "note": "HfCl₄ → HfCl₃* + Cl*. Its top is a constrained structure, and no saddle.", "r²SCAN+rVV10": -1.26, "rev-vdW-DF2": -0.89, "optB88-vdW": -1.09}, {"member": "HfCp(NMe₂)₃ [(cyclopentadienyl)tris(dimethylamido)hafnium]", "note": "HfCp(NMe₂)₃ → C₁₁H₂₂HfN₃* + H*, by C–H scission. Its product has a HfC₁₁H₂₂N₃ with no bond to the face or the layer. Whether that would stay wasn't calculated.", "r²SCAN+rVV10": -1.4, "rev-vdW-DF2": -1.18, "optB88-vdW": -1.56}, {"member": "Mo(CO)₆ [hexacarbonylmolybdenum]", "note": "[O]* + Mo(CO)₆ → [O]Mo(CO)₅* + CO, where the inhibitor's group is in square brackets. It rises to its products."}, {"member": "MoCl₅ [molybdenum pentachloride]", "note": "MoCl₅ → its products* (Mo–Cl parted). It's taken to have no barrier, which DFT didn't test."}], "agreement": {"margin": 0.1, "all methods": {"on_each_member's_sign": {"agree": 3, "disagree": 0}, "on_each_pair's_order": {"agree": 3, "disagree": 0}}, "rev-vdW-DF2 against r²SCAN+rVV10": {"on_each_member's_sign": {"agree": 3, "disagree": 0}, "on_each_pair's_order": {"agree": 3, "disagree": 0}, "mean_difference": 0.28, "mean_absolute_difference_as_percent_of_the_mean_size": 19.8, "mean_absolute_difference_in_changes_between_members_as_percent_of_their_mean_size": 46.9}, "optB88-vdW against r²SCAN+rVV10": {"on_each_member's_sign": {"agree": 3, "disagree": 0}, "on_each_pair's_order": {"agree": 3, "disagree": 0}, "mean_difference": -0.05, "mean_absolute_difference_as_percent_of_the_mean_size": 11.6, "mean_absolute_difference_in_changes_between_members_as_percent_of_their_mean_size": 103.1}}}, {"quantity": "the whole precursor's adsorption energy on the layer with one molecule missing, in eV", "methods_and_checks": ["Plane-wave PAW DFT on slabs in the DFT code. Learned potentials proposed the structures, r²SCAN+rVV10 converged them, and any other method is a single point on those. Energies have no zero-point terms. Each member has the fastest of its searched reactions, by transition-state theory at 250 °C and 10 Pa, so the sort can change along the series. A product can fall back until its by-product leaves, or until a further step uses it up, which is assumed to take a second. An H atom that splits off an arriving molecule on a metal is assumed not to return. The layer is one packing in a small periodic cell, on an ideal slab, and a missing molecule repeats in every cell. A real layer has a range of gaps, and boundaries and dirt, and can spread aside to make room. A co-reactant can also change it, as by hydrolysing a silane's remaining ligands. So these numbers don't say whether a real film grows. No barrier in a layer has been checked against a measurement. Forty cases on layers were searched again, from another seed and with twice the effort. In r²SCAN+rVV10, 76 bound states moved by 0.06 eV on average (5% of the binding), and three were lower by 0.2 to 0.9 eV. 126 reactions' tops moved by 0.15 eV (13% of their mean distance from the gas's level): 12 were lower by 0.2 to 1.3 eV, and 14 higher by 0.2 to 1.0. So the fastest rate at 250 °C moved over a hundredfold on 17 of 75 faces. Both searches share their potentials and their rules for sites, and can miss the same path. These are calculated steps on ideal slabs, and no forecast of whether or where a film grows, even where the methods agree. A rule that we built on such steps called 22 of 50 published cases of selective deposition rightly (44%), where always saying “no selectivity” gets 25."], "members": [{"member": "Hf(NMe₂)₄ [tetrakis(dimethylamido)hafnium]", "note": "It's held by a transfer of charge, with no bond, and so this depends on its coverage.", "r²SCAN+rVV10": -1.46, "rev-vdW-DF2": -1.27, "optB88-vdW": -1.67}, {"member": "HfCl₄ [hafnium tetrachloride]", "r²SCAN+rVV10": -1.57, "rev-vdW-DF2": -1.14, "optB88-vdW": -1.23}, {"member": "HfCp(NMe₂)₃ [(cyclopentadienyl)tris(dimethylamido)hafnium]", "r²SCAN+rVV10": -1.46, "rev-vdW-DF2": -1.22, "optB88-vdW": -1.55}, {"member": "Mo(CO)₆ [hexacarbonylmolybdenum]", "r²SCAN+rVV10": -1.47, "rev-vdW-DF2": -1.03, "optB88-vdW": -0.99}, {"member": "MoCl₅ [molybdenum pentachloride]", "r²SCAN+rVV10": -2.65, "rev-vdW-DF2": -2.06, "optB88-vdW": -2.21}], "agreement": {"margin": 0.1, "all methods": {"on_each_member's_sign": {"agree": 5, "disagree": 0}, "on_each_pair's_order": {"agree": 4, "disagree": 2, "too_close_to_tell": 4}}, "rev-vdW-DF2 against r²SCAN+rVV10": {"on_each_member's_sign": {"agree": 5, "disagree": 0}, "on_each_pair's_order": {"agree": 4, "disagree": 1, "too_close_to_tell": 5}, "mean_difference": 0.378, "mean_absolute_difference_as_percent_of_the_mean_size": 22.0, "mean_absolute_difference_in_changes_between_members_as_percent_of_their_mean_size": 40.2}, "optB88-vdW against r²SCAN+rVV10": {"on_each_member's_sign": {"agree": 5, "disagree": 0}, "on_each_pair's_order": {"agree": 4, "disagree": 2, "too_close_to_tell": 4}, "mean_difference": 0.192, "mean_absolute_difference_as_percent_of_the_mean_size": 18.1, "mean_absolute_difference_in_changes_between_members_as_percent_of_their_mean_size": 76.7}}}, {"quantity": "the energy of the fastest reaction's top on the layer with one molecule missing, from the reactants, in eV", "methods_and_checks": ["Plane-wave PAW DFT on slabs in the DFT code. Learned potentials proposed the structures, r²SCAN+rVV10 converged them, and any other method is a single point on those. Energies have no zero-point terms. Each member has the fastest of its searched reactions, by transition-state theory at 250 °C and 10 Pa, so the sort can change along the series. A product can fall back until its by-product leaves, or until a further step uses it up, which is assumed to take a second. An H atom that splits off an arriving molecule on a metal is assumed not to return. The layer is one packing in a small periodic cell, on an ideal slab, and a missing molecule repeats in every cell. A real layer has a range of gaps, and boundaries and dirt, and can spread aside to make room. A co-reactant can also change it, as by hydrolysing a silane's remaining ligands. So these numbers don't say whether a real film grows. No barrier in a layer has been checked against a measurement. Forty cases on layers were searched again, from another seed and with twice the effort. In r²SCAN+rVV10, 76 bound states moved by 0.06 eV on average (5% of the binding), and three were lower by 0.2 to 0.9 eV. 126 reactions' tops moved by 0.15 eV (13% of their mean distance from the gas's level): 12 were lower by 0.2 to 1.3 eV, and 14 higher by 0.2 to 1.0. So the fastest rate at 250 °C moved over a hundredfold on 17 of 75 faces. Both searches share their potentials and their rules for sites, and can miss the same path. These are calculated steps on ideal slabs, and no forecast of whether or where a film grows, even where the methods agree. A rule that we built on such steps called 22 of 50 published cases of selective deposition rightly (44%), where always saying “no selectivity” gets 25."], "members": [{"member": "Hf(NMe₂)₄ [tetrakis(dimethylamido)hafnium]", "note": "Hf(NMe₂)₄ → C₈H₂₃HfN₄* + H*, by C–H scission. Its product has a HfC₈H₂₃N₄ with no bond to the face or the layer. Whether that would stay wasn't calculated.", "r²SCAN+rVV10": -1.31, "rev-vdW-DF2": -1.03, "optB88-vdW": -1.41}, {"member": "HfCl₄ [hafnium tetrachloride]", "note": "HfCl₄ → its products* (Hf–Cl parted). It's taken to have no barrier, which DFT didn't test."}, {"member": "HfCp(NMe₂)₃ [(cyclopentadienyl)tris(dimethylamido)hafnium]", "note": "HfCp(NMe₂)₃ → C₁₁H₂₂HfN₃* + H*, by C–H scission. Its product has a HfC₁₁H₂₂N₃ with no bond to the face or the layer. Whether that would stay wasn't calculated.", "r²SCAN+rVV10": -1.41, "rev-vdW-DF2": -1.25, "optB88-vdW": -1.57}, {"member": "Mo(CO)₆ [hexacarbonylmolybdenum]", "note": "[O]* + Mo(CO)₆ → [O]Mo(CO)₅* + CO, where the inhibitor's group is in square brackets. It's taken to have no barrier, which DFT didn't test."}, {"member": "MoCl₅ [molybdenum pentachloride]", "note": "MoCl₅ → its products* (Mo–Cl parted). It's taken to have no barrier, which DFT didn't test."}], "agreement": {"margin": 0.1, "all methods": {"on_each_member's_sign": {"agree": 2, "disagree": 0}, "on_each_pair's_order": {"agree": 0, "disagree": 0, "too_close_to_tell": 1}}, "rev-vdW-DF2 against r²SCAN+rVV10": {"on_each_member's_sign": {"agree": 2, "disagree": 0}, "on_each_pair's_order": {"agree": 0, "disagree": 0, "too_close_to_tell": 1}, "mean_difference": 0.22, "mean_absolute_difference_as_percent_of_the_mean_size": 16.2, "mean_absolute_difference_in_changes_between_members_as_percent_of_their_mean_size": null}, "optB88-vdW against r²SCAN+rVV10": {"on_each_member's_sign": {"agree": 2, "disagree": 0}, "on_each_pair's_order": {"agree": 0, "disagree": 0, "too_close_to_tell": 1}, "mean_difference": -0.13, "mean_absolute_difference_as_percent_of_the_mean_size": 9.6, "mean_absolute_difference_in_changes_between_members_as_percent_of_their_mean_size": null}}}]}